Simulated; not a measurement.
{"material": "F-43m CdS(110) on F-43m InAs(110)", "family": "junctions of semiconductors and insulators", "design": {"substrate": "InAs", "film": "CdS F-43m", "fit": 1}, "method": "One abrupt interface between two stoichiometric slabs in vacuum, at 0 K, with the film strained to the substrate. Indices are on the axes of each space group's standard setting. Each crystal was relaxed beforehand in r²SCAN+rVV10 in VASP. The learned potential PET-MAD ranked its faces and endings, and with D3 chose the arrangement, and but for magnetic metals and some other magnets set the film's thinning and inner displacements and each slab's far face, which DFT holds as they are. r²SCAN+rVV10 in our DFT code (PAW, 480 eV, dipole correction) relaxed up to 6 Å on each side of the interface, and the same atoms of each slab alone, for up to three pairs of endings. The values are those of the pair with the highest work of separation less the cost of its two cuts, which is the potential's less what the bare slabs gain in DFT. Band edges are those of the unstrained bulk crystals in HSE06, plus any spin–orbit shift from r²SCAN in VASP, lined up by the atoms' potentials in each slab's middle, and followed to the interface along any field there.", "check_against_measurements": {"summary": "The valence offsets were compared with published measurements on 103 pairs, whatever face was measured, and the conduction offsets on 40, many of them derived from measured gaps. They were 0.91 and 0.93 eV off (root mean square). Half of the valence offsets were within 0.38 eV, but 19 missed by over 1 eV, and the worst by 3.9 eV. Sorted afterwards, those with a face that is said to be made neutral by a partly filled plane, or with a warning of a field, did no better than predicting no change, and those with a gap of over 6 eV were about 1.2 eV off. The work and the dipole are unchecked. About a fifth of the library was added after this comparison: most of its magnets, ordered alloys and semimetals, every crystal of over 24 atoms, and those with Pr, Nd or a noble gas.", "properties": {"valence offset": {"bar": "missed, with a mean error in a change of 0.92 eV, against a bar of 0.35 and 1.76 for predicting no change", "least_change_taken_as_resolved": "0.95 eV"}, "conduction offset": {"bar": "missed, with a mean error in a change of 0.70 eV, against a bar of 0.35 and 1.42 for predicting no change", "least_change_taken_as_resolved": "0.95 eV"}}}, "known_limit": "Our DFT code often warns that a k-mesh, which is shifted off Γ, lacks the crystal's symmetry. For 107 bulk crystals with that warning, the HSE06 gaps were within 0.1 eV of VASP's. Its effect on the slabs is untested.", "warnings": ["Nothing tests how far the two crystals would react in time, or whether this interface could be grown. Other faces, endings or oxygen contents can give very different values."], "caution": "Some of these results are doubtful; see the notes after them.", "substrate": {"formula": "InAs", "space_group": "F-43m", "lattice_lengths_A": [6.088, 6.088, 6.088], "face": "(110)", "cells_in_the_ending": 1, "outer_planes_before_relaxing": "InAs, InAs at 2.2 Å", "on_the_relaxed_bare_face": "each element's outermost atom lies at a depth of 0.0 Å for As and 0.7 Å for In", "hse06_gap_eV": 0.29, "r2scan_rvv10_gap_without_spin_orbit_coupling_eV": 0.12, "spin_orbit_coupling_included": true, "bare_ionisation_energy_eV": 5.13, "bare_electron_affinity_eV": 4.84}, "film": {"formula": "CdS", "space_group": "F-43m", "lattice_lengths_A": [5.862, 5.862, 5.862], "face": "(110)", "cells_in_the_ending": 1, "outer_planes_before_relaxing": "CdS, CdS at 2.1 Å", "on_the_relaxed_bare_face": "each element's outermost atom lies at a depth of 0.0 Å for S and 0.6 Å for Cd", "note": "The lattice lengths are the unstrained crystal's, and the bare levels the strained film's.", "hse06_gap_eV": 2.11, "r2scan_rvv10_gap_without_spin_orbit_coupling_eV": 1.5, "spin_orbit_coupling_included": true, "bare_ionisation_energy_eV": 6.7, "bare_electron_affinity_eV": 4.59}, "fit": "1 cell of CdS(110) on 1 of InAs(110), with [1-10] along [1-10], in 26.2 Å² and 44 atoms; the film is strained by +3.9% and +3.9% in the plane and −3.8% along its normal", "values": {"valence_offset_eV": -1.31, "conduction_offset_eV": 0.51, "work_of_separation_J_per_m2": 1.2, "shortest_distance_across_A": 2.56, "interface_dipole_eV": 0.25, "alignment": "straddling (type I), with the lower conduction edge in InAs and the higher valence edge in InAs"}, "standard_errors": {}, "definitions": {"valence_offset_eV": "The film's valence edge less the substrate's.", "conduction_offset_eV": "The film's conduction edge less the substrate's.", "work_of_separation_J_per_m2": "The energy to part the interface into two relaxed slabs, with the film still strained.", "shortest_distance_across_A": "The shortest distance between an atom of the substrate and one of the film.", "interface_dipole_eV": "How far joining raises the film's levels against the substrate's, from where a common vacuum level puts them."}, "search": ["the learned potential PET-MAD, with D3's dispersion, relaxed 32 placings, and has a work of separation of 1.17 J/m² for this one", "InAs ends, before relaxing and in one cell of its face, in InAs, InAs at 2.2 Å", "CdS ends, before relaxing and in one cell of its face, in CdS, CdS at 2.1 Å"], "other_endings": [], "bonding": "shortest distance across 2.56 Å (S–In, the film's atom first); contacts within 1.17 times their covalent radii and 0.7 Å of both atoms' shortest: S–In 3.8 per nm² at 2.56 Å, Cd–As 3.8 per nm² at 2.62 Å", "structure": {"cell_A": [[4.305, 0.0, 0.0], [0.0, 6.088, 0.0], [0.0, 0.0, 57.6]], "symbols": "In As In As In As In As In As In As In As In As In As In As In As Cd S Cd S Cd S Cd S Cd S Cd S Cd S Cd S Cd S Cd S Cd S", "substrate_atoms": 22, "positions_from_the_learned_potential_A": [[0.0, 0.43, 7.64], [2.16, 1.72, 6.91], [2.16, 3.03, 9.22], [0.01, 4.55, 9.34], [0.0, 0.02, 11.5], [2.16, 1.55, 11.44], [2.15, 3.04, 13.61], [0.0, 4.57, 13.61], [4.3, 6.09, 15.76], [2.15, 1.52, 15.76], [2.15, 3.04, 17.92], [4.3, 4.57, 17.92], [0.0, 0.0, 20.07], [2.15, 1.52, 20.07], [2.15, 3.04, 22.22], [0.0, 4.57, 22.22], [4.3, 6.09, 24.37], [2.15, 1.52, 24.36], [2.15, 3.03, 26.5], [0.0, 4.55, 26.52], [4.3, 0.08, 28.6], [2.15, 1.58, 28.67], [2.17, 3.78, 50.1], [0.02, 4.87, 50.69], [0.02, 0.34, 48.71], [2.17, 1.76, 48.6], [2.17, 3.37, 46.58], [0.01, 4.8, 46.65], [0.01, 0.29, 44.64], [2.16, 1.73, 44.64], [2.17, 3.34, 42.65], [0.01, 4.77, 42.65], [0.01, 0.29, 40.65], [2.16, 1.73, 40.65], [2.17, 3.34, 38.66], [0.01, 4.77, 38.66], [0.01, 0.29, 36.67], [2.16, 1.73, 36.67], [2.16, 3.35, 34.7], [0.01, 4.77, 34.67], [0.01, 0.32, 32.7], [2.16, 1.72, 32.72], [2.15, 3.25, 30.66], [0.0, 4.74, 30.72]], "relaxed_positions_A": [[0.0, 0.43, 7.64], [2.16, 1.72, 6.91], [2.16, 3.03, 9.22], [0.01, 4.55, 9.34], [0.0, 0.02, 11.5], [2.16, 1.55, 11.44], [2.15, 3.04, 13.61], [0.0, 4.57, 13.61], [4.3, 6.09, 15.76], [2.15, 1.52, 15.76], [2.15, 3.04, 17.92], [4.3, 4.57, 17.92], [0.0, 0.0, 20.07], [2.15, 1.52, 20.07], [2.15, 3.04, 22.22], [0.0, 4.57, 22.22], [4.3, 6.08, 24.37], [2.15, 1.51, 24.36], [2.15, 3.02, 26.51], [-0.0, 4.55, 26.53], [4.3, 0.08, 28.6], [2.15, 1.57, 28.69], [2.17, 3.79, 50.12], [0.02, 4.87, 50.71], [0.02, 0.34, 48.73], [2.17, 1.76, 48.62], [2.16, 3.37, 46.59], [0.01, 4.81, 46.67], [0.01, 0.29, 44.66], [2.16, 1.73, 44.66], [2.16, 3.34, 42.67], [0.01, 4.77, 42.66], [0.01, 0.29, 40.67], [2.16, 1.73, 40.67], [2.16, 3.34, 38.68], [0.01, 4.77, 38.68], [0.01, 0.29, 36.69], [2.16, 1.73, 36.68], [2.16, 3.36, 34.71], [0.01, 4.78, 34.69], [0.0, 0.32, 32.7], [2.16, 1.72, 32.74], [2.15, 3.27, 30.68], [0.0, 4.74, 30.73]], "largest_force_eV_per_A": 0.016}, "notes_on_the_results": {"warnings": ["r²SCAN all but closes InAs's gap, so its edges are less sure."]}, "run_times": ["structure search with the learned potential PET-MAD and D3 (44 atoms): 99 s on 16 vCPUs (Intel Xeon).", "r²SCAN+rVV10 potentials and edges of a bulk crystal in our DFT code, 2 runs (2 atoms): 4 to 13 s each on 16 vCPUs (AMD EPYC, Intel Xeon).", "HSE06 band edges of a bulk crystal in our DFT code, 2 runs (2 atoms): 6 to 7 s each on 16 vCPUs (AMD EPYC, Intel Xeon).", "r²SCAN+rVV10 relaxation of a slab in our DFT code, 3 runs (22 to 44 atoms): 27 to 62 s each on 16 vCPUs (AMD EPYC, Intel Xeon).", "r²SCAN+rVV10 single point of a slab in our DFT code, 3 runs (22 to 44 atoms): 12 to 60 s each on 16 vCPUs (AMD EPYC)."]}